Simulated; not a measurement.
{"formula": "K2GaI5", "space_group": "I4mm", "property": "Bader charges", "method": {"name": "r²SCAN+rVV10, with Bader's analysis of the density", "program": "our DFT code", "known_error": "In our tests on over 100 crystals, our DFT code's and VASP's mean charges of an element differed by 0.01 e in the median, and by about 0.3 e at most, in perchlorates, where our DFT code's match a calculation with all the electrons."}, "notes": ["Sites are numbered by element in the order of the structure's list, and are given only where an element's atoms differ by 0.05 e or more.", "A Bader charge is not an oxidation state: in a salt it's usually smaller, and in an alloy it also counts how the atoms share the space.", "Our own script averages the atoms' charges, and gives any maximum of the density on a bond between two like atoms of a non-metal or metalloid to those atoms.", "The values leave out spin–orbit coupling.", "The remaining notes are on the crystal's structure and ground state.", "The gap of a halide in r²SCAN+rVV10 is typically 25 to 35% too narrow, by our tests.", "With spin–orbit coupling a gap in r²SCAN+rVV10 is usually too narrow, so it needn't be nearer the real one than the gap without."], "structure": {"cell": {"a": 8.545, "c": 9.414}, "sites": [["K", "4b", 0, 0.5, 0], ["Ga", "2a", 0, 0, 0.1971], ["I", "2a", 0, 0, 0.9257], ["I", "8c", 0.2221, 0.2221, 0.2569]], "relaxed_in": "r²SCAN+rVV10", "starting_structure": "a guess, made by putting other elements into a known structure and scaling its cell"}, "values": {"mean_charges_e": {"K": 0.87, "Ga": 1.05, "I": -0.56}, "charges_of_unlike_sites_e": {"I1": -0.46, "I2": -0.58}, "mean_basin_volumes_Å3": {"K": 25.4, "Ga": 14.8, "I": 51.7}}, "ground_state": {"method": "r²SCAN+rVV10", "program": "our DFT code", "energy_above_hull_meV_per_atom": 130, "magnetic_order": "none"}, "notes_on_the_results": {"notes": ["The basins leave out 6% of the cell, where the density is under 0.001 electrons per bohr³."]}, "run_times": {"this_property": ["Our DFT code, r²SCAN+rVV10 single point with Bader charges (8 atoms, 5×5×5 k-mesh): 45 s on 4 vCPUs (Intel Xeon)."]}}